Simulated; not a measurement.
{"property": "energy of slip along a plane", "host": "HfN", "host_structure": "rock-salt", "slip": "slip by 1/2[1 -1 0] on (1 1 0)", "condition": "+3% of normal strain", "series": ["The slip by 1/2[1 -1 0] on (1 1 0) in rock-salt HfN, by normal strain"], "definition": "It's the generalised stacking-fault energy: the excess over the perfect crystal, for each unit of area, as the crystal above a plane slips on that below. Its highest value is the unstable fault energy, and isn't a dislocation's Peierls barrier. On the straight path the atoms and the cell relax only along the normal. Its second half mirrors its first. No atom relaxes along the vector, and the plane keeps its smallest cell, so a lower route may exist. The strain lies along the normal, with the plane's lattice held. Every functional's energy is at r²SCAN's constant normal stress, and counts the work done against that, which is most of the strain's effect, so their agreement on it says little.", "method": "r²SCAN, with plane waves and PAW, in a leaning periodic cell of 26 atoms with no vacuum, and one slip plane in its 21 Å. The learned potential PET-MAD mapped 121 shifts, up to 1.1 Å to either side of the straight path, in the unstrained neutral crystal. It found no route over 4% lower, and r²SCAN's top fell by under 2% when it was shaken and freed sideways. The plane waves faded out smoothly about a cutoff of 510 eV, with Gaussian smearing of 0.2 eV, and energies are taken to zero width. It was relaxed on 10×7×2 (generalised) k-points, and its energy is on 18×13×2 (generalised). The DFT code's search for lower electronic states ran on each final structure, and included magnetic ones. PBEsol, RPBE and LDA repeated the highest points as single points on r²SCAN's structures, at 480, 480 and 480 eV. The structures were scaled by 0.995 for PBEsol, 1.011 for RPBE and 0.988 for LDA, which brings the pure host to that functional's own volume. There is no spin–orbit coupling, and no vibration or temperature. Neighbours are listed out to 2.76 Å, or to 1.22 times the nearest one's distance if that is more.", "known_errors": "The energy of slip hasn't been checked against measurements. Cells half as long again moved six curves' tops by 0.3% on average. A search on a wider grid, with about four times the points, found no lower unbroken path for any of 20 curves drawn at random. The effect of strain or of carriers hasn't been checked against measurements.", "geometry_r2SCAN": {"vector_in_the_printed_cells_ang": [3.2, 0.0, 0.0], "its_length_ang": 3.2, "gap_between_the_atomic_planes_ang": 1.648}, "straight_path": {"highest_energy_mJ_per_m2": {"r2SCAN": 896, "PBEsol": 968, "RPBE": 688, "LDA": 1069}, "agreement": "The methods agree on the sign. They span 381, or 42% of their mean size.", "its_share_of_the_vector": 0.25, "steepest_slope_r2SCAN_GPa": 18.4, "curve_r2SCAN": {"share_of_the_vector": [0.083, 0.167, 0.25, 0.333, 0.417, 0.5], "energy_mJ_per_m2": [304, 744, 896, 839, 746, 706], "restoring_stress_GPa": [18.24, 11.79, 0.86, -3.45, -2.81, 0.0], "expansion_along_the_normal_ang": [0.07, 0.2, 0.33, 0.41, 0.45, 0.46], "shortest_distance_across_the_plane_ang": ["N–Hf 2.19", "Hf–N 2.19", "Hf–N 2.20", "Hf–N 2.19", "N–Hf 2.18", "Hf–N 2.18"]}, "at_the_highest_point_r2SCAN": {"on_the_coarser_mesh_mJ_per_m2": 879, "nearest_inequivalent_atoms": [{"element": "N", "height_ang": -4.27, "neighbours_ang": "2 Hf at 2.263, 2 Hf at 2.299, 2 Hf at 2.307", "bader_charge_e": -2.02}, {"element": "Hf", "height_ang": -4.25, "neighbours_ang": "2 N at 2.263, 2 N at 2.274, 2 N at 2.317", "bader_charge_e": 2.03}, {"element": "N", "height_ang": -2.63, "neighbours_ang": "2 Hf at 2.263, 2 Hf at 2.274, 2 Hf at 2.281", "bader_charge_e": -2.04}, {"element": "Hf", "height_ang": -2.62, "neighbours_ang": "2 N at 2.256, 2 N at 2.263, 2 N at 2.299", "bader_charge_e": 2.08}, {"element": "N", "height_ang": -1.03, "neighbours_ang": "1 Hf at 2.204, 2 Hf at 2.256, 2 Hf at 2.263", "bader_charge_e": -1.96}, {"element": "Hf", "height_ang": -1.01, "neighbours_ang": "1 N at 2.204, 2 N at 2.263, 2 N at 2.281", "bader_charge_e": 1.91}], "cell_ang": [[3.2, 0.0, 0.0], [0.0, 4.526, 0.0], [-0.8, -2.263, 21.758]], "atoms_ang": ["Hf 1.600 2.263 0.802", "N 1.600 0.000 0.797", "Hf 0.000 0.000 2.428", "N 0.000 2.263 2.440", "Hf 1.600 2.263 4.086", "N 1.600 0.000 4.089", "Hf 0.000 0.000 5.765", "N 0.000 2.263 5.747", "Hf 1.600 2.263 7.397", "N 1.600 0.000 7.382", "Hf 0.000 0.000 9.007", "N 0.000 2.263 8.988", "Hf 2.400 2.263 11.042", "N 2.400 0.000 11.061", "Hf 0.800 0.000 12.652", "N 0.800 2.263 12.667", "Hf 2.400 2.263 14.284", "N 2.400 0.000 14.302", "Hf 0.800 0.000 15.963", "N 0.800 2.263 15.960", "Hf 2.400 2.263 17.621", "N 2.400 0.000 17.609", "Hf 0.800 0.000 19.247", "N 0.800 2.263 19.252", "Hf 2.400 2.263 20.903", "N 2.400 0.000 20.903"]}}, "perfect_crystal_r2SCAN": {"space_group": "Fm-3m (225)", "unstrained_cell_to_which_the_indices_refer": {"a_ang": 4.526, "b_ang": 4.526, "c_ang": 4.526, "alpha": 90.0, "beta": 90.0, "gamma": 90.0}, "bulk_modulus_at_fixed_shape_and_sites_GPa": 282, "stress_xx_yy_zz_GPa_tension_positive": [6.2, 3.6, 13.2], "atoms": [{"element": "Hf", "neighbours_ang": "2 N at 2.263, 4 N at 2.297", "bader_charge_e": 2.03}, {"element": "N", "neighbours_ang": "2 Hf at 2.263, 4 Hf at 2.297", "bader_charge_e": -2.03}]}, "run_times": ["r²SCAN relaxation of the perfect crystal, in the DFT code (2 atoms): 21 s on 8 vCPUs (AMD EPYC).", "a search of paths of slip on the learned potential PET-MAD (16 atoms): 30 s on 16 vCPUs (Intel Xeon).", "r²SCAN single points of the perfect crystal, in the DFT code (26 atoms): 949 s on 8 vCPUs (AMD EPYC 9755).", "r²SCAN relaxations and single points along a slip, in the DFT code, 7 runs (26 atoms): 390 to 735 s each on 16 vCPUs (AMD EPYC, AMD EPYC 9755, Intel Xeon).", "PBEsol search for the perfect crystal's volume, in the DFT code (2 atoms): 9 s on 8 vCPUs (AMD EPYC).", "PBEsol single points on r²SCAN's structures, in the DFT code (26 atoms): 588 s on 16 vCPUs (Intel Xeon Platinum 8488C).", "RPBE search for the perfect crystal's volume, in the DFT code (2 atoms): 13 s on 8 vCPUs (AMD EPYC).", "RPBE single points on r²SCAN's structures, in the DFT code (26 atoms): 1,018 s on 16 vCPUs (Intel Xeon Platinum 8488C).", "LDA search for the perfect crystal's volume, in the DFT code (2 atoms): 7 s on 8 vCPUs (AMD EPYC).", "LDA single points on r²SCAN's structures, in the DFT code (26 atoms): 312 s on 16 vCPUs (AMD EPYC 9755)."]}